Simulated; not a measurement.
{"property": "binding of a point defect to a dislocation", "host": "Ta", "host_structure": "bcc", "dislocation": "1/2⟨111⟩ 71° mixed dislocation", "burgers_vector": "1/2⟨111⟩, 2.84 Å long", "line": "⟨111⟩", "glide_plane": "{110}", "defect": "Ta vacancy", "series": ["Substitutes for Ta, and its vacancy, at the 1/2⟨111⟩ 71° mixed dislocation in Ta, by defect", "Ta vacancy at the dislocations of Ta, by dislocation", "A vacancy at the 1/2⟨111⟩ 71° mixed dislocation in bcc elements, by host"], "definition": "The defect's energy in the perfect crystal less that at its best place found at the core, each over the same cell without it, so that a positive value means attraction. The defect is defined by the atoms added and removed, and may take any shape.", "cell": "A periodic cell of 414 atoms, 8.5 Å long along the line, has two straight dislocations of opposite sign. Each lies 19 Å from the nearest other, and the cell was strained to cancel its mean normal stresses across the line, which leaves shear stresses of up to 0.2 GPa. One dislocation takes the defect.", "method": "Plane-wave PAW DFT in our DFT code, at 0 K, with no vibrations or spin–orbit coupling. Every run has a cutoff of 330 eV (the middle of its fade, and below the program's default for many elements), with our DFT code's larger frozen core for Ta, and Gaussian smearing of 0.25 eV. PBEsol relaxed the structures, at its own lattice. The values in r²SCAN and RPBE are single points on those, scaled to each one's own volume. Each supercell's energy follows our DFT code's search for lower electronic states, magnetic ones included. The reference is a perfect supercell of 216 atoms with the same length along the line. Forces are under 0.02 eV/Å, with the atoms over 11 Å across the line from the defect held, on a 1×1×2 k-mesh that is shifted by a quarter step. Half-shifted meshes of 2×2×7 and 3×3×7 in the two cells, run from the same moments with no new search, change PBEsol's binding by -0.03 eV, which is added to each method's value. They also decide between places within 0.08 eV.", "search": "At the core the learned potential PET-MAD made 33 relaxations, from unlike sites and from random leaps. DFT relaxed 4 structures: the lowest of those and some sites picked for their strain or bonding. The perfect crystal was searched likewise, with 1 in DFT.", "known_errors": "This kind of calculation narrowly missed its check against measurements. r²SCAN gave 9 of 13 bindings within a factor of 1.5 (median error 18%), while H in Al, N in Fe, O in Ta and Ag in Al were 36 to 70% too weak. Differences between like cases had 13 of 16 signs right, but a median error of 53%, where 50% was allowed. That covers only the hosts Al, Fe, Ni, Cu, Ag, Ta and W. In a test with embedded-atom potentials, this cell bound a vacancy 14% more strongly in W and 15% more strongly in Fe than a cell over twice as wide. In 5 DFT repeats, a line at least half as long again changed the binding by 0.015 eV (3%) on average. In 11 random cases, a search twice as wide and from another seed changed none by over 0.03 eV (3%). On nine bindings in Al, Cu, Mo and W, eight of them in smaller cells, r²SCAN in VASP differed by 0.012 eV (2%) on average, and by at most 0.035 eV (9%). On 27 in Al, Nb and Ta it differed by 0.029 eV (4%) on average, and most for Fe, whose moments differed too: by 0.12 eV (14%) in Ta, and by 0.23 eV in Nb, where our DFT code found no binding. In 58 tests of r²SCAN, PBEsol and RPBE on small cells, these settings gave forces within 0.5% of those at 600 eV with the default cores.", "binding_energy_eV": {"PBEsol": 1.99, "r²SCAN": 2.02, "RPBE": 1.85}, "agreement": "All find attraction. They span 0.17 eV, or 9% of their mean size.", "by_place": {"about": "PBEsol's binding at each unlike place that it relaxed, on the relaxations' mesh, plus the finer meshes' change of the best place's binding. So the other rows can be 0.1 eV off. A vacancy that hopped has no volume here.", "columns": ["x from the core's middle (Å)", "y", "the clean site's volume (% over the crystal's)", "nearest atoms", "binding (eV)"], "rows": [[-1.2, -0.6, null, "9 Ta at 1.76–3.08 Å from the defect's middle", 1.99], [-1.2, -0.6, -4.4, "9 Ta at 1.78–3.08 Å from the defect's middle", 1.99], [-1.2, -0.6, null, "9 Ta at 1.77–3.08 Å from the defect's middle", 1.98], [-2.6, -12.3, -0.2, "8 Ta at 2.66–2.74 Å from the defect's middle", 0.06, "between the dislocations"]]}, "structures_in_PBEsol": {"about": "Of the main states. Atoms are given in Å from the middle of the defect, with z along the line, and at the core y normal to {110}. The crystal's nearest neighbours are 2.84 Å apart.", "clean_core": {"atoms_unlike_the_crystal's_by_common_neighbour_analysis_in_2.84_ang_of_line": {"other": 4}}, "at_the_core": {"ang_from_the_core's_middle": 1.3, "side": "the extra half-plane's (compressed)", "nearest_atoms": "9 Ta at 1.76–3.08 Å from the defect's middle", "moment_added_to_the_cell_muB": 0.0, "atoms": ["Ta 1.62 0.14 0.68", "Ta -1.97 0.20 -0.62", "Ta 1.07 -2.31 -0.91", "Ta 0.00 -0.05 -2.72", "Ta -0.30 2.40 1.36", "Ta -1.31 -2.23 1.03", "Ta -0.21 2.40 -1.42", "Ta -0.14 -0.05 2.81", "Ta 2.40 0.05 -1.93", "Ta -2.55 0.22 2.09", "Ta -1.41 -2.38 -1.83", "Ta 1.18 -2.42 1.95", "Ta 2.73 2.50 -0.34", "Ta -3.18 2.57 0.36", "Ta 3.61 -2.20 -0.04"]}, "in_the_perfect_crystal": {"nearest_atoms": "14 Ta at 2.70–3.36 Å from the defect's middle", "ang_off_its_site": 0.0, "host_atoms_that_moved_over_0.3_bonds": 0, "moment_added_to_the_cell_muB": 0.0, "atoms": ["Ta 1.28 2.20 -0.90", "Ta -1.28 -2.20 0.90", "Ta -1.28 2.20 0.90", "Ta 1.28 -2.21 -0.90", "Ta -2.55 0.00 -0.90", "Ta 2.55 0.00 0.90", "Ta 0.00 0.00 -2.74", "Ta 0.00 0.00 2.75", "Ta -1.36 -2.36 -1.94", "Ta 1.36 2.36 1.94", "Ta -1.36 2.37 -1.95", "Ta 1.36 -2.37 1.95", "Ta 2.73 0.00 -1.95", "Ta -2.73 0.00 1.95"]}}, "run_times": ["PBEsol relaxation of the host alone in the dipole's cell, with a search for lower electronic states, in our DFT code (414 atoms): 94 s on one H200.", "a search of a defect's sites and shapes, with the learned potential PET-MAD, 2 runs (216 to 414 atoms): 117 to 206 s each on 16 vCPUs (AMD EPYC).", "PBEsol relaxation of the defect in the dipole's cell, with a search for lower electronic states, in our DFT code, 4 runs (413 atoms): 85 to 120 s each on one H100.", "PBEsol single point of the host alone in the dipole's cell, on a finer mesh, in our DFT code (414 atoms): 33 s on one H200.", "PBEsol single point of the defect in the dipole's cell, on a finer mesh, in our DFT code, 3 runs (413 atoms): 29 to 34 s each on one H100.", "r²SCAN single point of the defect in the dipole's cell, with a search for lower electronic states, in our DFT code (413 atoms): 135 s on one H100.", "r²SCAN single point of the host alone in the dipole's cell, with a search for lower electronic states, in our DFT code (414 atoms): 128 s on one H100.", "RPBE single point of the defect in the dipole's cell, with a search for lower electronic states, in our DFT code (413 atoms): 66 s on one H100.", "RPBE single point of the host alone in the dipole's cell, with a search for lower electronic states, in our DFT code (414 atoms): 69 s on one H200.", "PBEsol relaxation of the host alone in the perfect supercell, with a search for lower electronic states, in our DFT code (216 atoms): 680 s on 16 vCPUs (AMD EPYC).", "PBEsol relaxation of the defect in the perfect supercell, with a search for lower electronic states, in our DFT code (215 atoms): 30 s on one H100.", "PBEsol single point of the host alone in the perfect supercell, on a finer mesh, in our DFT code (216 atoms): 20 s on one H200.", "PBEsol single point of the defect in the perfect supercell, on a finer mesh, in our DFT code (215 atoms): 24 s on one H100.", "r²SCAN single point of the defect in the perfect supercell, with a search for lower electronic states, in our DFT code (215 atoms): 61 s on one H100.", "r²SCAN single point of the host alone in the perfect supercell, with a search for lower electronic states, in our DFT code (216 atoms): 1,587 s on 16 vCPUs (AMD EPYC).", "RPBE single point of the defect in the perfect supercell, with a search for lower electronic states, in our DFT code (215 atoms): 32 s on one H100.", "RPBE single point of the host alone in the perfect supercell, with a search for lower electronic states, in our DFT code (216 atoms): 688 s on 16 vCPUs (AMD EPYC)."]}